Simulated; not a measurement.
{"formula": "Y9Mg4Ir", "space_group": "P6_3/mmc", "property": "magnetic ground state among collinear orders", "method": {"name": "r²SCAN", "program": "dft", "known_error": "On metals with no moment on V to Ni or in an f shell in our tests, it told rightly whether a magnet has a net moment or is an antiferromagnet in 4 of 7, gave moments to 7 of 18 that have no magnetic order, and made weak magnets' moments several times too large. Its competing phases and elements may have used any of our builds. Put on one zero, their energies agreed within 0.13 meV per atom in nine of ten, but about one magnetic run in fifty ended in another state."}, "notes": ["The moments are spins alone, and a site's is that within a sphere whose radius is about 0.4 of its atom's shortest bond.", "A label such as Y1 counts that element's sites, in the structure's order.", "The values with spin–orbit coupling rest on a further run, with no atom moved and the spins started along c. All the others leave it out."], "caution": "Some of these results are doubtful; see the notes after them.", "structure": {"cell": {"a": 9.748, "c": 9.78}, "sites": [["Y", "6h", 0.5421, 0.0842, 0.25], ["Y", "12k", 0.2093, 0.4186, 0.06], ["Mg", "2a", 0, 0, 0], ["Mg", "6h", 0.8928, 0.7856, 0.25], ["Ir", "2c", "1/3", "2/3", 0.25]], "relaxed_in": "r²SCAN", "starting_structure": "a guess, made by putting other elements into another crystal's structure, and relaxing or resizing it with learned potentials"}, "values": {"magnetic_order": "ferromagnetic", "kind_of_order_is_decided_in_this_method": false, "net_moment_μB_per_formula_unit": 1.11, "magnetisation_T": 0.032, "site_moments_μB": {"Y1": 0.03, "Y2": 0.04}, "spin_polarisation_at_fermi_level_percent": -23, "with_spin_orbit": {"net_spin_moment_μB_per_formula_unit": 1.03}, "without_it_on_the_same_k_points": {"net_spin_moment_μB_per_formula_unit": 0.87}, "list_of_orders": [{"order": "parallel spins", "energy_meV_per_magnetic_atom": 0}, {"order": "no moments", "energy_meV_per_magnetic_atom": 2.0}]}, "ground_state": {"method": "r²SCAN", "program": "dft", "energy_above_hull_meV_per_atom": 0}, "notes_on_the_results": {"notes": ["By their coarse meshes of k-points, the list's energies can be several meV off.", "The polarisation is averaged over about 0.1 eV, and is negative since it favours the minority spin.", "The magnetic order is undecided, since the lowest states are too close to rank with confidence. One of them has no moments, and the values are for another. DFT often gives a metal weak moments that the real one lacks, so this one's may not be real.", "No state is clearly lower than this one, of those found from nine collinear starts. The list's distances and energies, per Y, are from rougher runs with fewer k-points, on the structure relaxed from parallel spins. With the full k-points, and relaxed only where that promised a gain, the best other state lies 2.0 meV per Y higher. Most of the moment lies outside the spheres of the atoms that count as magnetic, so these energies aren't couplings between those atoms' spins. One rougher run, whose opposed spins are slight within the atomic spheres, ended 0.1 meV per Y below parallel spins, and isn't counted among the other states."]}}